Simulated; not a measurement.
{"subject": "Diffusion of Sb along the Σ5 (210)[001] symmetric tilt boundary of Ir (fcc)", "series": ["Solutes and the host's own atoms diffusing along the Σ5 (210)[001] symmetric tilt boundary of Ir (fcc), in which the moving element changes", "Diffusion of Sb along grain boundaries of Ir (fcc), in which the boundary changes", "Diffusion of Sb along the Σ5 (210)[001] symmetric tilt boundary of metals, in which the host changes"], "method": "Plane-wave PAW r²SCAN, at a cutoff of 570 eV, with no spin–orbit coupling, zero-point energy, tunnelling or entropy. The periodic cell has 150 sites and one defect, 8.6 Å from its images. Its size is fixed, as are the atoms at its second boundary, 13.3 Å away. The perfect crystal's cell has 108 sites, and meshes that are about as dense. A learned potential proposed the defect's forms and the hops between them, some of several atoms at once, within about 4.5 Å of the boundary. An optimiser of ours then relaxed on r²SCAN's forces the forms that might be lowest, and the forms and saddles of the lowest routes, aiming at 0.03 eV/Å, on 5 k-points and with a Gaussian smearing of 0.25 eV. Those runs had no spin. Hops in which atoms pass from site to site in a ring round the cell were left out. Each relaxed hop was traced from end to end, in steps that move no atom by more than about 1 Å, so a short one may have no points but its ends and its top. No frequencies were calculated. Each energy is a single point on 25 k-points, with a search for lower electronic states, extrapolated from a smearing of 0.15 eV. There the program solves a few k-points and interpolates to the rest, and the search's trials take a coarser mesh. The other methods are such single points on r²SCAN's deciding structures, on 25 k-points, scaled to their own volume of Ir: PBEsol (330 eV, lengths × 0.9959) and RPBE (330 eV, lengths × 1.011). Lengths, charges and moments are r²SCAN's. A route is a chain of hops that carries Sb on without end, at least partly along the named direction, and its migration barrier is its highest point over that defect's lowest form. A guest and its vacancy or extra atom travel together, within about half the cell's width, so routes on which they part are left out. Each activation energy counts from the lowest state in its own cell, so where the boundary binds the mover it can have a higher one than the crystal and still carry more. An activation energy adds the cost of forming that defect from the lowest state of Sb in the same cell, with the host's atoms taken from or given to the perfect crystal.", "known_errors": "In random cases without a gap, a second search, twice as hard and on another potential, changed the easiest direction's value by 0.03 eV on average (2% of the mean value), and by over 0.1 eV in 4 of 32, and the other direction's by 0.02 eV on average (1% of the mean value), and by over 0.1 eV in 3 of 32. In tests, mostly of metals' grain boundaries, a new search in a cell of about twice the area changed the easiest direction's value by 0.15 eV on average (8% of the mean value), and by over 0.1 eV in 7 of 12, and the other direction's by 0.13 eV on average (6% of the mean value), and by over 0.1 eV in 3 of 11. One ordered boundary or interface at 0 K isn't a real one, which is more disordered and has many routes.", "lab_check": "This sort missed its lab check, of activation energies in metals. Differences between guests in one metal were off by 0.41 eV, or 148% of their measured size. Differences between metals' self-diffusion were off by 0.50 eV, or 54% of their measured size. Most guests' measurements are of the triple product, which includes segregation, and were compared with the route's top over the guest in the perfect crystal. The median of three of our higher-energy boundaries stood for a polycrystal. Each was taken in its easiest direction, though a real polycrystal needs the harder ones too.", "clean_boundary": {"method": "r²SCAN", "crystal": "fcc", "sigma": 5, "disorientation_deg": 36.87, "energy_J_m2": 1.634, "excess_volume_A": 0.4, "work_of_separation_J_m2": 5.07, "roomiest_hole_radius_A": 2.25, "roomiest_hole_radius_in_the_bulk_A": 1.92, "repeat_in_coincidence_cells": 1, "found_by": "A search of 5,099 trials on interatomic potentials, ranked by the learned PET-MAD, varied the grains' slide, the boundary's number of atoms and its repeat, at the crystal's composition. r²SCAN relaxed the lowest candidates, and this is the lowest of those that ended soundly, or the simplest that ties with it."}, "in_the_perfect_crystal": [{"defect": "Sb on a site", "searched": {"PET-MAD": {"starts": 5, "forms": 1}, "r²SCAN": {"forms": 1}}, "forms": [{"form": "A", "Sb": {"neighbours_A": {"Ir": [2.76, 2.76, 2.76, 2.76, 2.76, 2.76, 2.76, 2.76, 2.76, 2.76, 2.76, 2.76]}, "next_atom_beyond_those_A": 3.84, "Voronoi_volume_A3": 14.9, "from_the_nearest_Ir_site_A": 0.0, "Bader_charge_e": 1.04}, "over_the_lowest_form_eV": {"r²SCAN": 0.0}}], "lowest_form_over_the_lowest_state_of_Sb_here_eV": {"r²SCAN": 0.0, "PBEsol": 0.0, "RPBE": 0.0}}, {"defect": "Sb in place of Ir, with one Ir vacancy", "searched": {"PET-MAD": {"starts": 20, "forms": 4, "paths": 8}, "r²SCAN": {"forms": 2, "paths": 2, "further_tops_looked_at": 1}}, "forms": [{"form": "A", "Sb": {"neighbours_A": {"Ir": [2.67, 2.67, 2.67, 2.67, 2.77, 2.77, 2.85, 2.85, 2.85, 2.85, 2.93]}, "next_atom_beyond_those_A": 3.68, "Voronoi_volume_A3": 16.4, "from_the_nearest_Ir_site_A": 0.21, "Bader_charge_e": 0.98}, "emptiest_Ir_site_before_it_was_emptied": {"neighbours_A": {"Ir": [2.72, 2.72, 2.72, 2.72, 2.72, 2.72, 2.72, 2.72, 2.72, 2.72, 2.72, 2.72]}, "next_atom_beyond_those_A": 3.84, "Voronoi_volume_A3": 14.2}, "nearest_atom_to_that_site_now_A": 2.51, "Sb_to_that_A": 2.51, "over_the_lowest_form_eV": {"r²SCAN": 0.0}}, {"form": "B", "Sb": {"neighbours_A": {"Ir": [2.75, 2.75, 2.75, 2.75, 2.75, 2.76, 2.77, 2.77, 2.77, 2.77, 2.79, 2.79]}, "next_atom_beyond_those_A": 3.83, "Voronoi_volume_A3": 14.9, "from_the_nearest_Ir_site_A": 0.01, "Bader_charge_e": 1.01}, "emptiest_Ir_site_before_it_was_emptied": {"neighbours_A": {"Ir": [2.72, 2.72, 2.72, 2.72, 2.72, 2.72, 2.72, 2.72, 2.72, 2.72, 2.72, 2.72]}, "next_atom_beyond_those_A": 3.84, "Voronoi_volume_A3": 14.2}, "nearest_atom_to_that_site_now_A": 2.64, "Sb_to_that_A": 4.7, "over_the_lowest_form_eV": {"r²SCAN": 0.61}}], "lowest_form_over_the_lowest_state_of_Sb_here_eV": {"r²SCAN": 1.04, "PBEsol": 1.26, "RPBE": 0.98}, "main_hops": [{"hop": 1, "between_forms": ["A", "A"], "atoms_that_move_A": [["Sb", 2.31]], "Sb_at_the_top": {"neighbours_A": {"Ir": [2.49, 2.49, 2.49, 2.49]}, "next_atom_beyond_those_A": 3.03, "Voronoi_volume_A3": 18.3, "Bader_charge_e": 1.06}, "top_over_its_two_ends_eV": {"r²SCAN": [0.79, 0.79]}, "top_over_the_lowest_form_eV": {"r²SCAN": 0.79}}, {"hop": 2, "between_forms": ["A", "B"], "atoms_that_move_A": [["Ir", 2.61]], "Ir_at_the_top": {"neighbours_A": {"Ir": [2.48, 2.48, 2.49, 2.51, 2.85, 2.91, 2.93, 2.98]}, "next_atom_beyond_those_A": 3.43, "Voronoi_volume_A3": 17.7, "Bader_charge_e": 0.06}, "top_over_its_two_ends_eV": {"r²SCAN": [2.71, 2.1]}, "top_over_the_lowest_form_eV": {"r²SCAN": 2.71}}], "lowest_route_in_any_direction": {"hops_in_a_repeat": 7, "repeat_A": 2.72, "highest_hop": 2, "migration_barrier_eV": {"r²SCAN": 2.71, "PBEsol": 2.83, "RPBE": 2.53}}}, {"defect": "Sb as an interstitial, or on a site beside an interstitial Ir atom", "not_calculated": "The learned potential put this defect's forms, and any routes that it found, over 1 eV above another's."}], "at_the_boundary": [{"defect": "Sb on a site", "searched": {"PET-MAD": {"starts": 26, "forms": 10}, "r²SCAN": {"forms": 3}}, "forms": [{"form": "A", "Sb": {"height_A": 1.25, "neighbours_A": {"Ir": [2.45, 2.65, 2.67, 2.67, 2.7, 2.71, 2.76, 2.81, 3.04, 3.04]}, "next_atom_beyond_those_A": 3.7, "Voronoi_volume_A3": 16.1, "from_the_nearest_Ir_site_A": 0.11, "Bader_charge_e": 0.96}, "over_the_lowest_form_eV": {"r²SCAN": 0.0}}, {"form": "B", "Sb": {"height_A": 1.18, "neighbours_A": {"Ir": [2.45, 2.65, 2.67, 2.67, 2.7, 2.71, 2.76, 2.83, 3.03, 3.03]}, "next_atom_beyond_those_A": 3.71, "Voronoi_volume_A3": 16.0, "from_the_nearest_Ir_site_A": 0.12, "Bader_charge_e": 0.96}, "over_the_lowest_form_eV": {"r²SCAN": 0.02}}], "lowest_form_over_the_lowest_state_of_Sb_here_eV": {"r²SCAN": 0.0, "PBEsol": 0.0, "RPBE": 0.0}}, {"defect": "Sb in place of Ir, with one Ir vacancy", "searched": {"PET-MAD": {"starts": 224, "forms": 225, "paths": 1014}, "r²SCAN": {"forms": 18, "paths": 19, "further_tops_looked_at": 26}}, "forms": [{"form": "A", "Sb": {"height_A": 0.5, "neighbours_A": {"Ir": [2.65, 2.69, 2.69, 2.93, 2.99, 3.0, 3.04, 3.04, 3.29]}, "next_atom_beyond_those_A": 3.48, "Voronoi_volume_A3": 20.2, "from_the_nearest_Ir_site_A": 0.73, "Bader_charge_e": 0.88}, "emptiest_Ir_site_before_it_was_emptied": {"height_A": 1.17, "neighbours_A": {"Ir": [2.41, 2.62, 2.62, 2.62, 2.64, 2.69, 2.69, 2.83, 2.85, 2.85]}, "next_atom_beyond_those_A": 3.68, "Voronoi_volume_A3": 14.9}, "nearest_atom_to_that_site_now_A": 1.67, "Sb_to_that_A": 1.67, "over_the_lowest_form_eV": {"r²SCAN": 0.0}}, {"form": "B", "Sb": {"height_A": 1.04, "neighbours_A": {"Ir": [2.57, 2.65, 2.71, 2.73, 2.84, 3.05, 3.06, 3.08, 3.25]}, "next_atom_beyond_those_A": 3.26, "Voronoi_volume_A3": 19.1, "from_the_nearest_Ir_site_A": 1.18, "Bader_charge_e": 0.88}, "emptiest_Ir_site_before_it_was_emptied": {"height_A": 1.17, "neighbours_A": {"Ir": [2.41, 2.62, 2.62, 2.62, 2.64, 2.69, 2.69, 2.83, 2.85, 2.85]}, "next_atom_beyond_those_A": 3.68, "Voronoi_volume_A3": 14.9}, "nearest_atom_to_that_site_now_A": 1.77, "Sb_to_that_A": 1.77, "over_the_lowest_form_eV": {"r²SCAN": 0.73}}, {"form": "C", "Sb": {"height_A": 0.08, "neighbours_A": {"Ir": [2.7, 2.71, 2.81, 2.83, 2.93, 2.93, 2.94, 2.98, 3.02, 3.04, 3.08]}, "next_atom_beyond_those_A": 3.63, "Voronoi_volume_A3": 18.7, "from_the_nearest_Ir_site_A": 0.26, "Bader_charge_e": 0.8}, "emptiest_Ir_site_before_it_was_emptied": {"height_A": 1.17, "neighbours_A": {"Ir": [2.41, 2.62, 2.62, 2.62, 2.64, 2.69, 2.69, 2.83, 2.85, 2.85]}, "next_atom_beyond_those_A": 3.68, "Voronoi_volume_A3": 14.9}, "nearest_atom_to_that_site_now_A": 2.27, "Sb_to_that_A": 2.6, "over_the_lowest_form_eV": {"r²SCAN": 1.0}}, {"form": "D", "Sb": {"height_A": 1.18, "neighbours_A": {"Ir": [2.44, 2.64, 2.66, 2.67, 2.7, 2.71, 2.75, 2.84, 3.02, 3.04]}, "next_atom_beyond_those_A": 3.68, "Voronoi_volume_A3": 15.9, "from_the_nearest_Ir_site_A": 0.12, "Bader_charge_e": 0.97}, "emptiest_Ir_site_before_it_was_emptied": {"height_A": 1.23, "neighbours_A": {"Ir": [2.41, 2.62, 2.62, 2.63, 2.64, 2.69, 2.69, 2.81, 2.87, 2.87]}, "next_atom_beyond_those_A": 3.68, "Voronoi_volume_A3": 15.0}, "nearest_atom_to_that_site_now_A": 2.21, "Sb_to_that_A": 5.22, "over_the_lowest_form_eV": {"r²SCAN": 1.19}}, {"form": "E", "Sb": {"height_A": 1.19, "neighbours_A": {"Ir": [2.44, 2.63, 2.66, 2.66, 2.7, 2.73, 2.77, 2.81, 3.02, 3.02]}, "next_atom_beyond_those_A": 3.68, "Voronoi_volume_A3": 15.9, "from_the_nearest_Ir_site_A": 0.13, "Bader_charge_e": 0.95}, "emptiest_Ir_site_before_it_was_emptied": {"height_A": 1.17, "neighbours_A": {"Ir": [2.41, 2.62, 2.62, 2.62, 2.64, 2.69, 2.69, 2.83, 2.85, 2.85]}, "next_atom_beyond_those_A": 3.68, "Voronoi_volume_A3": 14.9}, "nearest_atom_to_that_site_now_A": 2.23, "Sb_to_that_A": 4.59, "over_the_lowest_form_eV": {"r²SCAN": 1.21}}, {"form": "F", "Sb": {"height_A": 0.08, "neighbours_A": {"Ir": [2.76, 2.78, 2.8, 2.83, 2.84, 2.92, 2.92, 2.97, 3.02, 3.04, 3.09]}, "next_atom_beyond_those_A": 3.82, "Voronoi_volume_A3": 19.5, "from_the_nearest_Ir_site_A": 0.16, "Bader_charge_e": 0.8}, "emptiest_Ir_site_before_it_was_emptied": {"height_A": 1.84, "neighbours_A": {"Ir": [2.62, 2.69, 2.69, 2.74, 2.74, 2.74, 2.75, 2.77, 2.77, 2.8, 2.8]}, "next_atom_beyond_those_A": 3.74, "Voronoi_volume_A3": 15.5}, "nearest_atom_to_that_site_now_A": 2.53, "Sb_to_that_A": 2.65, "over_the_lowest_form_eV": {"r²SCAN": 1.26}}, {"form": "G", "Sb": {"height_A": 1.47, "neighbours_A": {"Ir": [2.67, 2.7, 2.73, 2.76, 2.78, 3.03, 3.04, 3.04, 3.11, 3.12, 3.34]}, "next_atom_beyond_those_A": 3.53, "Voronoi_volume_A3": 18.6, "from_the_nearest_Ir_site_A": 0.4, "Bader_charge_e": 0.86}, "emptiest_Ir_site_before_it_was_emptied": {"height_A": 1.17, "neighbours_A": {"Ir": [2.41, 2.62, 2.62, 2.62, 2.64, 2.69, 2.69, 2.83, 2.85, 2.85]}, "next_atom_beyond_those_A": 3.68, "Voronoi_volume_A3": 14.9}, "nearest_atom_to_that_site_now_A": 1.9, "Sb_to_that_A": 2.41, "host_atoms_well_off_their_sites": 1, "over_the_lowest_form_eV": {"r²SCAN": 1.31}}], "lowest_form_over_the_lowest_state_of_Sb_here_eV": {"r²SCAN": 0.2, "PBEsol": 0.18, "RPBE": 0.09}, "main_hops": [{"hop": 1, "between_forms": ["G", "B"], "atoms_that_move_A": [["Ir", 2.2], ["Ir", 1.95], ["Sb", 1.07]], "Sb_at_the_top": {"height_A": 1.52, "neighbours_A": {"Ir": [2.65, 2.72, 2.76, 2.77, 2.82, 2.87, 2.99, 3.04, 3.05, 3.31]}, "next_atom_beyond_those_A": 3.38, "Voronoi_volume_A3": 18.7, "Bader_charge_e": 0.85}, "top_over_its_two_ends_eV": {"r²SCAN": [0.89, 1.46]}, "top_over_the_lowest_form_eV": {"r²SCAN": 2.19}}, {"hop": 2, "between_forms": ["one that isn't listed", "one that isn't listed"], "atoms_that_move_A": [["Ir", 2.19], ["Ir", 1.94]], "Ir_at_the_top": {"height_A": 1.67, "neighbours_A": {"Ir": [2.43, 2.47, 2.47, 2.73, 2.77, 2.78], "Sb": [2.68]}, "next_atom_beyond_those_A": 3.08, "Voronoi_volume_A3": 16.2, "Bader_charge_e": -0.09}, "top_over_the_lowest_form_eV": {"r²SCAN": 2.26}}, {"hop": 3, "between_forms": ["E", "D"], "atoms_that_move_A": [["Ir", 2.04]], "Ir_at_the_top": {"height_A": 0.11, "neighbours_A": {"Ir": [2.58, 2.63, 2.66]}, "next_atom_beyond_those_A": 3.01, "Voronoi_volume_A3": 19.3, "Bader_charge_e": 0.07}, "top_over_its_two_ends_eV": {"r²SCAN": [1.09, 1.11]}, "top_over_the_lowest_form_eV": {"r²SCAN": 2.3}}, {"hop": 4, "between_forms": ["C", "D"], "atoms_that_move_A": [["Ir", 2.69], ["Sb", 2.67]], "Sb_at_the_top": {"height_A": 0.69, "neighbours_A": {"Ir": [2.41, 2.49, 2.56, 2.63, 2.65, 2.94]}, "next_atom_beyond_those_A": 3.33, "Voronoi_volume_A3": 17.6, "Bader_charge_e": 1.01}, "top_over_its_two_ends_eV": {"r²SCAN": [1.45, 1.26]}, "top_over_the_lowest_form_eV": {"r²SCAN": 2.45}}, {"hop": 5, "between_forms": ["one that isn't listed", "F"], "atoms_that_move_A": [["Ir", 2.88]], "Ir_at_the_top": {"height_A": 1.07, "neighbours_A": {"Ir": [2.46, 2.53, 2.65, 2.78, 2.98, 3.08], "Sb": [2.59]}, "next_atom_beyond_those_A": 3.29, "Voronoi_volume_A3": 18.9, "Bader_charge_e": -0.13}, "top_over_the_lowest_form_eV": {"r²SCAN": 2.46}}, {"hop": 6, "between_forms": ["one that isn't listed", "one that isn't listed"], "atoms_that_move_A": [["Ir", 1.84]], "Ir_at_the_top": {"height_A": 0.72, "neighbours_A": {"Ir": [2.39, 2.49, 2.52, 2.76, 2.82, 2.97, 3.01], "Sb": [2.68]}, "next_atom_beyond_those_A": 3.11, "Voronoi_volume_A3": 16.6, "Bader_charge_e": -0.12}, "top_over_the_lowest_form_eV": {"r²SCAN": 2.5}}, {"hop": 7, "between_forms": ["C", "F"], "atoms_that_move_A": [["Ir", 2.59]], "Ir_at_the_top": {"height_A": 0.99, "neighbours_A": {"Sb": [2.49], "Ir": [2.54, 2.56, 2.63, 2.64, 2.99]}, "next_atom_beyond_those_A": 3.44, "Voronoi_volume_A3": 19.2, "Bader_charge_e": -0.17}, "top_over_its_two_ends_eV": {"r²SCAN": [1.5, 1.24]}, "top_over_the_lowest_form_eV": {"r²SCAN": 2.5}}], "lowest_route_along_[001]": {"hops_in_a_repeat": 14, "repeat_A": {"[001]": 3.85, "[1-20]": 0.0}, "highest_hop": 3, "migration_barrier_eV": {"r²SCAN": 2.3, "PBEsol": 2.41, "RPBE": 2.17}}, "lowest_route_along_[1-20]": {"hops_in_a_repeat": 12, "repeat_A": {"[001]": 1.92, "[1-20]": 4.3}, "highest_hop": 7, "migration_barrier_eV": {"r²SCAN": 2.5, "PBEsol": 2.73, "RPBE": 2.36}}}, {"defect": "Sb as an interstitial, or on a site beside an interstitial Ir atom", "searched": {"PET-MAD": {"starts": 156, "forms": 51, "paths": 950}, "r²SCAN": {"forms": 7, "paths": 8, "further_tops_looked_at": 11}}, "forms": [{"form": "A", "Sb": {"height_A": 0.02, "neighbours_A": {"Ir": [2.63, 2.66, 2.68, 2.78, 2.79, 2.79, 2.79, 3.09, 3.1, 3.19, 3.19, 3.22, 3.23]}, "next_atom_beyond_those_A": 3.85, "Voronoi_volume_A3": 17.1, "from_the_nearest_Ir_site_A": 0.31, "Bader_charge_e": 0.94}, "Ir_atom_farthest_off_a_site": {"height_A": 0.05, "neighbours_A": {"Ir": [2.44, 2.46, 2.52, 2.52, 2.52, 2.52, 2.8, 2.8], "Sb": [2.63]}, "next_atom_beyond_those_A": 3.13, "Voronoi_volume_A3": 13.4, "from_the_nearest_Ir_site_A": 2.19}, "Sb_to_that_A": 2.63, "host_atoms_well_off_their_sites": 1, "over_the_lowest_form_eV": {"r²SCAN": 0.0}}, {"form": "B", "Sb": {"height_A": 0.03, "neighbours_A": {"Ir": [2.73, 2.75, 2.76, 2.76, 2.78, 2.96, 2.98, 2.98, 3.05, 3.07, 3.08, 3.21, 3.22]}, "next_atom_beyond_those_A": 3.66, "Voronoi_volume_A3": 17.9, "from_the_nearest_Ir_site_A": 0.21, "Bader_charge_e": 0.88}, "Ir_atom_farthest_off_a_site": {"height_A": 0.06, "neighbours_A": {"Ir": [2.41, 2.42, 2.53, 2.54, 2.58, 2.58, 2.65, 2.76], "Sb": [2.73]}, "next_atom_beyond_those_A": 3.22, "Voronoi_volume_A3": 13.5, "from_the_nearest_Ir_site_A": 2.09}, "Sb_to_that_A": 2.73, "host_atoms_well_off_their_sites": 1, "over_the_lowest_form_eV": {"r²SCAN": 0.3}}, {"form": "C", "Sb": {"height_A": 0.05, "neighbours_A": {"Ir": [2.42, 2.42, 2.56, 2.56, 2.57, 2.57, 2.63, 2.84, 2.84]}, "next_atom_beyond_those_A": 3.21, "Voronoi_volume_A3": 13.7, "from_the_nearest_Ir_site_A": 2.11, "Bader_charge_e": 0.97}, "over_the_lowest_form_eV": {"r²SCAN": 0.78}}, {"form": "D", "Sb": {"height_A": 0.03, "neighbours_A": {"Ir": [2.48, 2.53, 2.53, 2.63, 2.63, 2.87, 2.88]}, "next_atom_beyond_those_A": 3.17, "Voronoi_volume_A3": 16.8, "from_the_nearest_Ir_site_A": 0.72, "Bader_charge_e": 1.01}, "Ir_atom_farthest_off_a_site": {"height_A": 0.03, "neighbours_A": {"Ir": [2.37, 2.37, 2.56, 2.62, 2.62], "Sb": [2.48]}, "next_atom_beyond_those_A": 2.94, "Voronoi_volume_A3": 14.6, "from_the_nearest_Ir_site_A": 1.82}, "Sb_to_that_A": 2.48, "host_atoms_well_off_their_sites": 1, "over_the_lowest_form_eV": {"r²SCAN": 1.04}}], "lowest_form_over_the_lowest_state_of_Sb_here_eV": {"r²SCAN": 1.91, "PBEsol": 1.83, "RPBE": 1.63}, "main_hops": [{"hop": 1, "between_forms": ["B", "B"], "atoms_that_move_A": [["Ir", 2.24], ["Ir", 2.24]], "Ir_at_the_top": {"height_A": 0.5, "neighbours_A": {"Ir": [2.44, 2.45, 2.55, 2.64, 2.64, 2.7, 2.74], "Sb": [2.75]}, "next_atom_beyond_those_A": 3.09, "Voronoi_volume_A3": 15.1, "Bader_charge_e": -0.1}, "top_over_its_two_ends_eV": {"r²SCAN": [0.8, 0.8]}, "top_over_the_lowest_form_eV": {"r²SCAN": 1.11}}, {"hop": 2, "between_forms": ["D", "B"], "atoms_that_move_A": [["Ir", 1.23]], "Ir_at_the_top": {"height_A": 0.03, "neighbours_A": {"Ir": [2.36, 2.37, 2.62, 2.66, 2.66, 2.88, 2.88, 2.95, 2.99], "Sb": [2.5]}, "next_atom_beyond_those_A": 3.31, "Voronoi_volume_A3": 14.2, "Bader_charge_e": -0.23}, "top_over_its_two_ends_eV": {"r²SCAN": [0.11, 0.85]}, "top_over_the_lowest_form_eV": {"r²SCAN": 1.15}}, {"hop": 3, "between_forms": ["D", "D"], "atoms_that_move_A": [["Sb", 2.43], ["Ir", 1.74], ["Ir", 1.74]], "Sb_at_the_top": {"height_A": 0.03, "neighbours_A": {"Ir": [2.41, 2.41, 2.43, 2.57, 2.57, 2.7]}, "next_atom_beyond_those_A": 3.02, "Voronoi_volume_A3": 15.5, "Bader_charge_e": 1.11}, "top_over_its_two_ends_eV": {"r²SCAN": [0.16, 0.16]}, "top_over_the_lowest_form_eV": {"r²SCAN": 1.2}}, {"hop": 4, "between_forms": ["B", "C"], "atoms_that_move_A": [["Ir", 2.43], ["Sb", 2.41]], "Sb_at_the_top": {"height_A": 0.05, "neighbours_A": {"Ir": [2.45, 2.47, 2.47, 2.56, 2.56, 2.9, 2.9, 2.9, 2.94]}, "next_atom_beyond_those_A": 3.47, "Voronoi_volume_A3": 15.7, "Bader_charge_e": 1.09}, "top_over_its_two_ends_eV": {"r²SCAN": [1.76, 1.28]}, "top_over_the_lowest_form_eV": {"r²SCAN": 2.06}}], "lowest_route_along_[001]": {"hops_in_a_repeat": 4, "repeat_A": {"[001]": 3.85, "[1-20]": 0.0}, "highest_hop": 3, "migration_barrier_eV": {"r²SCAN": 1.2, "PBEsol": 1.48, "RPBE": 1.2}}, "lowest_route_along_[1-20]": {"hops_in_a_repeat": 3, "repeat_A": {"[001]": 1.92, "[1-20]": 4.3}, "highest_hop": 4, "migration_barrier_eV": {"r²SCAN": 2.06, "PBEsol": 2.21, "RPBE": 1.94}}}], "result": {"in the perfect crystal": {"carried_in_r²SCAN_by": "Sb in place of Ir, with one Ir vacancy", "activation_energy_eV": {"r²SCAN": 3.76, "PBEsol": 4.09, "RPBE": 3.51}}, "along [001]": {"carried_in_r²SCAN_by": "Sb in place of Ir, with one Ir vacancy", "activation_energy_eV": {"r²SCAN": 2.5, "PBEsol": 2.59, "RPBE": 2.26}}, "along [1-20]": {"carried_in_r²SCAN_by": "Sb in place of Ir, with one Ir vacancy", "activation_energy_eV": {"r²SCAN": 2.7, "PBEsol": 2.91, "RPBE": 2.45}}, "segregation_energy_eV_negative_if_bound": {"r²SCAN": -1.24, "PBEsol": -1.26, "RPBE": -1.17}, "easiest_top_over_the_lowest_state_in_the_perfect_crystal_eV": {"r²SCAN": 1.26, "PBEsol": 1.33, "RPBE": 1.09}, "easiest_direction_less_the_perfect_crystal_eV": {"r²SCAN": -1.26, "PBEsol": -1.5, "RPBE": -1.25}, "agreement": "The methods agree on the sign. In r²SCAN, PBEsol and RPBE the activation energy is lower along the boundary. They span 0.25 eV, or 17% of the largest.", "with_the_segregation_energy_counted": {"about": "That difference plus the segregation energy is the change in the activation energy of the flux of Sb, while it's dilute and in equilibrium with the perfect crystal. A strongly bound one soon fills its sites, and then gains less.", "easiest_direction_less_the_perfect_crystal_eV": {"r²SCAN": -2.5, "PBEsol": -2.77, "RPBE": -2.42}, "agreement": "The methods agree on the sign. In r²SCAN, PBEsol and RPBE that flux has a lower activation energy along the boundary. They span 0.35 eV, or 13% of the largest."}, "log10_rates": {"about": "The common logarithm of (kT/h) exp(−E/kT), per second, with that activation energy as E. The prefactor is assumed, and entropies and correlation are left out, so it may be off by a few powers of ten.", "at_100_C": {"easiest direction": {"r²SCAN": -20.9, "PBEsol": -22.1, "RPBE": -17.6, "spread": 4.5}, "perfect crystal": {"r²SCAN": -37.9, "PBEsol": -42.3, "RPBE": -34.5, "spread": 7.8}}, "at_400_C": {"easiest direction": {"r²SCAN": -5.6, "PBEsol": -6.2, "RPBE": -3.8, "spread": 2.4}, "perfect crystal": {"r²SCAN": -15.0, "PBEsol": -17.5, "RPBE": -13.1, "spread": 4.4}}}}, "structures": {"of": "Sb in place of Ir, with one Ir vacancy, at the boundary, relaxed in r²SCAN", "cell_A": [[9.6125, 4.2988, 0.0], [0.0, 8.5976, 0.0], [0.0, 0.0, 26.6006]], "boundary_at_z_A": 13.3, "symbols": "Ir Ir Ir Ir Ir Ir Ir Ir Ir Ir Ir Ir Ir Ir Ir Ir Ir Ir Ir Ir Ir Ir Ir Ir Ir Ir Ir Ir Ir Ir Ir Ir Ir Ir Ir Ir Ir Ir Ir Ir Ir Ir Ir Ir Ir Ir Ir Ir Ir Ir Ir Ir Ir Ir Ir Ir Ir Ir Ir Ir Ir Ir Ir Ir Ir Ir Ir Ir Ir Ir Ir Ir Ir Ir Ir Ir Ir Ir Ir Ir Ir Ir Ir Ir Ir Ir Ir Ir Ir Ir Ir Ir Ir Ir Ir Ir Ir Ir Ir Ir Ir Ir Ir Ir Ir Ir Ir Ir Ir Ir Ir Ir Ir Ir Ir Ir Ir Ir Ir Ir Ir Ir Ir Ir Ir Ir Ir Ir Ir Ir Ir Ir Ir Ir Ir Ir Ir Ir Ir Ir Ir Ir Ir Ir Ir Ir Ir Ir Sb", "lowest_form_A": [[3.84, 0.48, 1.17], [3.84, 3.02, 1.84], [3.84, 3.0, 24.7], [3.84, 0.45, 25.37], [1.92, 2.21, 26.58], [5.77, 4.78, 1.17], [5.77, 7.32, 1.84], [5.77, 7.3, 24.7], [5.77, 4.75, 25.37], [3.84, 6.51, 26.58], [7.69, 9.08, 1.17], [7.69, 11.62, 1.84], [7.69, 11.59, 24.7], [7.69, 9.05, 25.37], [5.77, 10.81, 26.58], [9.61, 4.78, 1.17], [9.61, 7.32, 1.84], [9.61, 7.3, 24.7], [9.61, 4.75, 25.37], [7.69, 6.51, 26.58], [11.54, 9.08, 1.17], [11.54, 11.62, 1.84], [11.54, 11.59, 24.7], [11.54, 9.05, 25.37], [9.61, 10.81, 26.58], [1.92, 1.3, 2.75], [1.92, 3.86, 3.65], [3.84, 2.16, 4.46], [1.92, 0.44, 5.34], [1.92, 3.02, 6.25], [3.84, 1.31, 7.02], [3.84, 3.89, 7.94], [1.92, 2.18, 8.83], [3.84, 0.47, 9.61], [3.81, 3.03, 10.55], [1.92, 1.27, 11.37], [3.91, 2.07, 13.29], [1.92, 1.28, 15.17], [3.8, 3.02, 15.98], [3.84, 0.45, 16.93], [1.92, 2.16, 17.7], [3.84, 3.87, 18.6], [3.84, 1.29, 19.52], [1.92, 3.0, 20.29], [1.92, 0.41, 21.2], [3.84, 2.13, 22.08], [1.92, 3.83, 22.89], [1.92, 1.27, 23.78], [3.84, 5.6, 2.76], [3.84, 8.16, 3.65], [5.77, 6.46, 4.46], [3.85, 4.73, 5.34], [3.85, 7.31, 6.24], [5.78, 5.61, 7.03], [5.76, 8.19, 7.92], [3.85, 6.46, 8.8], [5.77, 4.76, 9.61], [5.77, 7.33, 10.49], [3.87, 5.61, 11.4], [3.87, 8.15, 12.08], [5.79, 6.39, 13.27], [3.86, 8.12, 14.47], [3.88, 5.59, 15.16], [5.77, 7.31, 16.05], [5.77, 4.73, 16.93], [3.85, 6.44, 17.74], [5.76, 8.17, 18.63], [5.78, 5.59, 19.5], [3.85, 7.29, 20.3], [3.85, 4.71, 21.2], [5.77, 6.43, 22.08], [3.84, 8.13, 22.89], [3.84, 5.57, 23.78], [5.77, 9.9, 2.75], [5.77, 12.46, 3.65], [7.69, 10.76, 4.46], [5.76, 9.03, 5.33], [5.76, 11.62, 6.23], [7.68, 9.91, 7.03], [7.69, 12.49, 7.92], [5.76, 10.77, 8.79], [7.69, 9.06, 9.61], [7.68, 11.63, 10.49], [5.77, 9.9, 11.4], [5.77, 12.45, 12.07], [7.67, 10.69, 13.27], [5.76, 12.42, 14.48], [5.77, 9.88, 15.15], [7.68, 11.61, 16.05], [7.68, 9.03, 16.93], [5.76, 10.74, 17.75], [7.69, 12.47, 18.63], [7.68, 9.89, 19.5], [5.76, 11.59, 20.31], [5.76, 9.01, 21.21], [7.69, 10.73, 22.08], [5.77, 12.43, 22.89], [5.77, 9.88, 23.79], [7.69, 5.6, 2.75], [7.69, 8.16, 3.65], [9.61, 6.46, 4.46], [7.69, 4.73, 5.33], [7.7, 7.32, 6.23], [9.61, 5.61, 7.02], [9.62, 8.19, 7.94], [7.7, 6.47, 8.79], [9.62, 4.77, 9.61], [9.65, 7.33, 10.55], [7.68, 5.6, 11.4], [7.69, 8.15, 12.07], [9.55, 6.37, 13.29], [7.7, 8.13, 14.48], [7.69, 5.59, 15.15], [9.66, 7.32, 15.98], [9.62, 4.75, 16.93], [7.7, 6.45, 17.75], [9.62, 8.17, 18.6], [9.62, 5.58, 19.52], [7.7, 7.3, 20.31], [7.69, 4.71, 21.21], [9.61, 6.43, 22.08], [7.69, 8.14, 22.89], [7.69, 5.58, 23.79], [9.61, 9.9, 2.76], [9.61, 12.46, 3.65], [11.54, 10.75, 4.48], [9.61, 9.03, 5.34], [9.61, 11.61, 6.24], [11.54, 9.9, 7.04], [11.53, 12.49, 7.92], [9.61, 10.76, 8.8], [11.54, 9.07, 9.65], [11.53, 11.6, 10.52], [9.59, 9.91, 11.4], [9.59, 12.45, 12.07], [11.53, 10.72, 13.32], [9.6, 12.42, 14.47], [9.58, 9.89, 15.16], [11.54, 11.58, 16.02], [11.54, 9.03, 16.86], [9.61, 10.74, 17.74], [11.54, 12.47, 18.62], [11.54, 9.88, 19.49], [9.61, 11.59, 20.3], [9.61, 9.01, 21.2], [11.54, 10.72, 22.06], [9.61, 12.43, 22.89], [9.61, 9.87, 23.78], [1.92, 3.82, 12.8]], "top_of_the_easiest_route_A": [[3.84, 0.48, 1.17], [3.84, 3.02, 1.84], [3.84, 3.0, 24.7], [3.84, 0.45, 25.37], [1.92, 2.21, 26.58], [5.77, 4.78, 1.17], [5.77, 7.32, 1.84], [5.77, 7.3, 24.7], [5.77, 4.75, 25.37], [3.84, 6.51, 26.58], [7.69, 9.08, 1.17], [7.69, 11.62, 1.84], [7.69, 11.59, 24.7], [7.69, 9.05, 25.37], [5.77, 10.81, 26.58], [9.61, 4.78, 1.17], [9.61, 7.32, 1.84], [9.61, 7.3, 24.7], [9.61, 4.75, 25.37], [7.69, 6.51, 26.58], [11.54, 9.08, 1.17], [11.54, 11.62, 1.84], [11.54, 11.59, 24.7], [11.54, 9.05, 25.37], [9.61, 10.81, 26.58], [1.92, 1.29, 2.76], [1.92, 3.85, 3.66], [3.84, 2.14, 4.49], [1.92, 0.42, 5.34], [1.92, 3.0, 6.25], [3.84, 1.28, 7.05], [3.84, 3.87, 7.93], [1.92, 2.13, 8.82], [3.84, 0.43, 9.66], [3.86, 2.99, 10.51], [1.98, 1.22, 11.5], [1.91, 3.81, 12.05], [3.92, 2.17, 13.22], [1.99, 1.19, 15.06], [3.87, 3.0, 16.02], [3.85, 0.46, 16.86], [1.92, 2.15, 17.7], [3.84, 3.89, 18.61], [3.84, 1.3, 19.48], [1.92, 3.01, 20.28], [1.92, 0.42, 21.2], [3.84, 2.14, 22.05], [1.92, 3.84, 22.89], [1.92, 1.28, 23.78], [3.84, 5.59, 2.76], [3.84, 8.15, 3.65], [5.77, 6.45, 4.46], [3.84, 4.72, 5.34], [3.84, 7.3, 6.25], [5.77, 5.59, 7.02], [5.76, 8.17, 7.94], [3.84, 6.46, 8.83], [5.76, 4.75, 9.61], [5.73, 7.31, 10.56], [3.84, 5.61, 11.41], [3.86, 8.19, 13.2], [5.81, 6.39, 13.23], [3.9, 5.78, 15.08], [5.77, 7.37, 16.03], [5.75, 4.78, 16.92], [3.86, 6.49, 17.7], [5.76, 8.19, 18.61], [5.77, 5.61, 19.51], [3.84, 7.32, 20.29], [3.85, 4.72, 21.2], [5.76, 6.44, 22.08], [3.84, 8.14, 22.89], [3.84, 5.58, 23.78], [5.77, 9.89, 2.76], [5.77, 12.45, 3.65], [7.69, 10.75, 4.46], [5.77, 9.02, 5.34], [5.77, 11.6, 6.25], [7.7, 9.89, 7.04], [7.69, 12.47, 7.92], [5.77, 10.73, 8.81], [7.69, 9.04, 9.61], [7.68, 11.59, 10.5], [5.74, 9.84, 11.45], [5.78, 12.44, 12.06], [7.7, 10.7, 13.24], [5.77, 12.48, 14.46], [5.74, 9.87, 15.06], [7.66, 11.64, 16.04], [7.7, 9.06, 16.92], [5.78, 10.75, 17.74], [7.69, 12.49, 18.62], [7.7, 9.91, 19.5], [5.77, 11.6, 20.29], [5.77, 9.02, 21.2], [7.69, 10.74, 22.08], [5.77, 12.44, 22.88], [5.77, 9.88, 23.78], [7.69, 5.6, 2.75], [7.69, 8.15, 3.65], [9.61, 6.45, 4.46], [7.69, 4.72, 5.33], [7.69, 7.3, 6.24], [9.6, 5.6, 7.04], [9.61, 8.17, 7.92], [7.68, 6.45, 8.8], [9.61, 4.74, 9.61], [9.61, 7.28, 10.51], [7.69, 5.58, 11.39], [7.68, 8.11, 12.06], [9.55, 6.36, 13.21], [7.68, 8.16, 14.46], [7.69, 5.61, 15.12], [9.61, 7.3, 16.02], [9.61, 4.76, 16.92], [7.67, 6.46, 17.76], [9.62, 8.19, 18.62], [9.6, 5.61, 19.5], [7.69, 7.31, 20.3], [7.69, 4.72, 21.2], [9.61, 6.44, 22.08], [7.69, 8.14, 22.89], [7.69, 5.58, 23.78], [9.61, 9.89, 2.75], [9.61, 12.45, 3.65], [11.54, 10.75, 4.46], [9.61, 9.02, 5.33], [9.62, 11.6, 6.24], [11.54, 9.89, 7.03], [11.54, 12.47, 7.94], [9.63, 10.74, 8.8], [11.54, 9.05, 9.61], [11.56, 11.6, 10.54], [9.6, 9.87, 11.4], [9.61, 12.4, 12.05], [11.49, 10.76, 13.22], [9.6, 12.47, 14.47], [9.54, 9.95, 15.14], [11.54, 11.62, 15.99], [11.55, 9.1, 16.97], [9.61, 10.77, 17.74], [11.54, 12.49, 18.6], [11.54, 9.91, 19.53], [9.62, 11.61, 20.3], [9.61, 9.02, 21.2], [11.54, 10.74, 22.08], [9.61, 12.44, 22.89], [9.61, 9.88, 23.78], [1.93, 3.95, 14.49]]}, "run_times": ["search for forms and paths on the learned potential PET-MAD, 27 runs (107 to 151 atoms): 1 to 2,542 s each on 8 vCPUs (AMD EPYC, AMD EPYC 9755, Intel Xeon).", "search for forms and paths on the learned potential PET-MAD, 3 runs (149 to 151 atoms): 39 to 7,831 s each on 16 vCPUs (AMD EPYC, AMD EPYC 9755).", "force constants on the learned potential PET-MAD, from which DFT's optimiser starts, 24 runs (149 to 151 atoms): 41 to 270 s each on 8 vCPUs (AMD EPYC, AMD EPYC 9755, Intel Xeon).", "r²SCAN relaxations of forms, paths and saddles in the DFT code, 33 runs (149 to 151 atoms): 15 to 177 s each on one H100.", "r²SCAN single point, with a search for lower electronic states, in the DFT code, 29 runs (107 to 151 atoms): 41 to 92 s each on one H100.", "PBEsol stresses of the perfect crystal, for its lattice, in the DFT code (1 atoms): 5 s on 16 vCPUs (AMD EPYC).", "PBEsol single point, with a search for lower electronic states, in the DFT code, 11 runs (149 to 151 atoms): 23 to 27 s each on one H100.", "RPBE stresses of the perfect crystal, for its lattice, in the DFT code (1 atoms): 5 s on 16 vCPUs (AMD EPYC).", "RPBE single point, with a search for lower electronic states, in the DFT code, 11 runs (149 to 151 atoms): 24 to 40 s each on one H100.", "r²SCAN single point, with a search for lower electronic states, in the DFT code, 2 runs (108 to 150 atoms): 49 to 64 s each on one H200.", "PBEsol single point, with a search for lower electronic states, in the DFT code (150 atoms): 23 s on one H200.", "RPBE single point, with a search for lower electronic states, in the DFT code (150 atoms): 28 s on one H200.", "r²SCAN relaxations of forms, paths and saddles in the DFT code, 5 runs (107 to 108 atoms): 349 to 847 s each on 8 vCPUs (AMD EPYC 9755).", "PBEsol single point, with a search for lower electronic states, in the DFT code, 4 runs (107 to 108 atoms): 201 to 257 s each on 8 vCPUs (AMD EPYC, AMD EPYC 9755).", "RPBE single point, with a search for lower electronic states, in the DFT code, 4 runs (107 to 108 atoms): 221 to 323 s each on 8 vCPUs (AMD EPYC, AMD EPYC 9755)."]}